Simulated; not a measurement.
{"material": "amorphous Si₅₁La₃₉Ti₁₀ oxide", "family": "silicate, aluminate and oxynitride glasses", "design": {"Al": 0, "Mg": 0, "Sr": 0, "La": 39, "Y": 0, "Sc": 0, "Ta": 0, "Ti": 10, "nitrogen": 0}, "nominal_atomic_percent": {"Si": 18.18, "La": 13.9, "Ti": 3.56, "O": 64.35}, "method": "One small cell of this glass, which a learned potential quenched from the melt. r²SCAN in the DFT code relaxed the atoms without spin, in a cell whose volume the potential had set, and HSE06 was run on the result. A gap lies between a cell's highest filled and lowest empty levels at Γ, so tail and defect states count. The formation energy is from the elements' crystals and O₂ and N₂ molecules, with no correction. The quench is many orders of magnitude faster than any real melt's, and the glass has no hydrogen or pores, so a deposited film may be denser or lighter. This composition may crystallise or unmix when it is really melted.", "check_against_measurements": "None of these values has been checked against measurements.", "atoms_in_the_cell": {"La": 10, "O": 51, "Si": 15, "Ti": 3}, "shows_crystalline_order": false, "formation_energy_ev_per_atom": -3.276, "r2scan_gap_ev": 3.346, "hse06_gap_ev": 4.657, "relaxation": {"converged": true, "steps": 15, "energy_change_ev": -0.273, "largest_force_left_ev_per_angstrom": 0.034}, "structure_from_the_learned_potential": {"cubic_cell_side_angstrom": 10.463, "positions_angstrom": {"La": [[7.7, 5.666, 8.412], [4.449, 4.903, 2.937], [6.17, 9.265, 9.266], [7.985, 9.103, 2.424], [2.143, 9.06, 3.19], [3.768, 1.747, 0.244], [1.835, 8.924, 9.54], [3.641, 6.332, 6.496], [1.007, 4.564, 8.788], [0.92, 3.407, 4.95]], "O": [[10.034, 3.954, 2.73], [4.437, 10.002, 4.664], [0.989, 1.266, 3.434], [4.364, 6.131, 0.557], [2.635, 0.573, 8.511], [10.023, 9.435, 3.81], [6.235, 8.029, 1.064], [6.505, 8.481, 5.372], [1.751, 0.078, 1.099], [3.296, 4.02, 9.709], [7.756, 10.271, 0.153], [10.005, 6.363, 9.594], [2.89, 1.791, 5.984], [4.401, 8.517, 6.965], [2.657, 6.401, 8.908], [9.423, 1.626, 9.382], [1.174, 2.59, 1.088], [7.9, 8.116, 8.204], [10.034, 5.652, 4.599], [1.668, 7.416, 4.986], [5.157, 6.363, 4.607], [4.092, 0.603, 2.3], [7.284, 4.455, 2.574], [0.954, 2.373, 7.497], [7.484, 2.09, 7.553], [3.844, 7.682, 2.458], [7.136, 5.918, 6.219], [1.209, 10.436, 6.227], [5.304, 3.304, 1.353], [7.692, 6.881, 3.784], [5.087, 5.744, 8.436], [5.092, 2.723, 6.937], [4.09, 8.757, 10.397], [0.983, 7.839, 1.011], [9.383, 4.016, 7.771], [0.934, 5.183, 0.808], [9.63, 1.894, 5.654], [3.61, 4.159, 5.241], [6.599, 0.195, 3.252], [5.501, 1.167, 9.13], [7.16, 4.669, 10.368], [8.982, 9.82, 6.443], [1.273, 5.378, 6.503], [5.908, 0.158, 6.8], [10.328, 9.177, 8.6], [9.685, 0.757, 1.46], [2.173, 4.207, 2.939], [9.297, 6.57, 1.75], [4.971, 2.114, 4.319], [9.92, 7.344, 6.671], [7.761, 2.349, 0.92]], "Si": [[6.644, 6.868, 5.051], [8.627, 1.169, 0.256], [0.457, 6.558, 5.652], [4.181, 2.71, 5.613], [9.296, 8.626, 7.517], [3.929, 5.52, 9.54], [0.961, 4.004, 1.915], [0.041, 6.597, 0.641], [5.274, 9.382, 5.938], [1.948, 1.099, 7.163], [5.094, 0.634, 3.543], [0.764, 1.135, 1.827], [4.646, 7.71, 1.07], [5.982, 1.571, 7.644], [6.886, 3.69, 1.127]], "Ti": [[10.109, 0.114, 5.215], [8.781, 5.459, 3.116], [9.303, 2.258, 7.586]]}}, "structure_relaxed_by_dft": {"cubic_cell_side_angstrom": 10.463, "positions_angstrom": {"La": [[7.615, 5.528, 8.368], [4.509, 4.744, 2.96], [6.266, 9.204, 9.333], [7.988, 9.084, 2.499], [2.142, 9.306, 3.518], [3.807, 1.784, 0.161], [1.848, 8.967, 9.674], [3.868, 6.287, 6.595], [1.023, 4.598, 8.795], [0.916, 3.353, 4.905]], "O": [[10.08, 3.916, 2.68], [4.483, 10.139, 4.616], [1.137, 1.333, 3.334], [4.282, 6.187, 0.739], [2.663, 0.581, 8.446], [9.954, 9.548, 3.881], [6.159, 8.09, 1.252], [6.534, 8.558, 5.154], [1.875, 0.171, 1.035], [3.301, 4.071, 9.8], [7.879, 10.171, 0.222], [9.857, 6.164, 9.59], [2.879, 1.782, 5.912], [4.434, 8.52, 6.782], [2.649, 6.427, 8.975], [9.416, 1.549, 9.33], [1.225, 2.675, 0.976], [7.915, 7.944, 8.281], [10.117, 5.526, 4.606], [1.571, 7.489, 5.014], [5.067, 6.517, 4.301], [4.222, 0.784, 2.238], [7.316, 4.338, 2.587], [0.94, 2.353, 7.459], [7.466, 2.174, 7.553], [3.582, 8.098, 2.337], [6.52, 6.077, 6.312], [1.181, 10.451, 6.16], [5.356, 3.304, 1.29], [7.742, 6.715, 3.922], [5.112, 5.806, 8.651], [5.025, 2.65, 7.022], [4.182, 8.685, 10.24], [0.603, 7.945, 0.91], [9.402, 4.011, 7.694], [0.962, 5.292, 0.849], [9.563, 1.847, 5.663], [3.689, 4.172, 5.293], [6.702, 0.305, 3.274], [5.596, 1.097, 9.148], [7.249, 4.652, 10.388], [8.909, 9.699, 6.592], [1.356, 5.365, 6.515], [5.999, 0.138, 6.78], [10.451, 8.918, 8.516], [9.799, 0.808, 1.424], [2.216, 4.165, 2.924], [9.17, 6.428, 1.748], [5.04, 2.206, 4.329], [9.804, 7.161, 6.625], [7.761, 2.266, 0.871]], "Si": [[6.504, 6.917, 4.956], [8.691, 1.11, 0.253], [0.482, 6.492, 5.662], [4.199, 2.695, 5.64], [9.296, 8.422, 7.559], [3.894, 5.591, 9.693], [1.012, 4.045, 1.872], [10.349, 6.564, 0.605], [5.337, 9.437, 5.84], [1.944, 1.097, 7.122], [5.19, 0.748, 3.497], [0.87, 1.213, 1.744], [4.567, 7.822, 1.116], [6.014, 1.527, 7.652], [6.947, 3.637, 1.102]], "Ti": [[9.953, 0.051, 5.377], [8.789, 5.355, 3.133], [9.294, 2.267, 7.586]]}}, "run_times": ["a learned potential's quench at 7 K/ps in LAMMPS, 4 melts to a run, 4 runs (401 to 404 atoms): 3,723 to 3,997 s each on 4 vCPUs (AMD EPYC).", "a learned potential's quench of 6 small cells in LAMMPS (84 atoms): 286 s on 4 vCPUs (AMD EPYC).", "r²SCAN relaxation, 6 runs (79 to 84 atoms): 64 to 125 s each on 16 vCPUs (AMD EPYC).", "r²SCAN single point, 6 runs (79 to 84 atoms): 11 to 18 s each on 16 vCPUs (AMD EPYC, Intel Xeon).", "HSE06 single point, 6 runs (79 to 84 atoms): 21 to 38 s each on 16 vCPUs (AMD EPYC, Intel Xeon)."]}